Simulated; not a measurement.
{"film": "amorphous Ga₂O₃", "defect": "an oxygen vacancy", "series": "Oxygen vacancies in amorphous Ga₂O₃, from site to site", "method": "Plane-wave PAW DFT in our DFT code, at the one k-point (¼, ¼, ¼) and at the film's own fixed lattice. r²SCAN found the structures, with the middle of a smooth cutoff at 330 eV in the searches and then at 540 eV. HSE06, DD-PBE0 and HISS are single points at those structures, at 510 eV. DD-PBE0 has 1/ε∞ = 0.307 of exact exchange, by the film's calculated ε∞, and HISS is a double range-separated hybrid. An even number of electrons was relaxed without spin, and then tested for a lower magnetic state in r²SCAN, but in the hybrids only at saddles with a narrow gap. \"HSE06, relaxed\" is no single point, but has each structure converged again in HSE06. At each charge DFT relaxed starting structures about the site, and for a full shell that stayed there a learned potential proposed more. The lowest form at the site was taken, which needn't be the lowest in the cell. Where hops were searched, it then settled, step by step, into any lower minimum that it reaches with its electrons kept, either over less than 0.2 eV or, if that minimum is no hop away, by a way no higher than its lowest hop. Values are for the settled form unless they say otherwise. A vacancy lies at that O site of the perfect film which is left over when all O are matched to those by the least movement, so it can move while trapped electrons stay on some of the same metals. An ionised one often settles at another site, and its main level then includes that move. Annealing, which wasn't done, would let an ionised one find lower sites and the glass close up further about it, and so raise its levels. A hop moves an O or H by over 1.5 Å to another site, or changes what an H is bonded to. It keeps any trapped electrons at every minimum and saddle on its way, and in r²SCAN has a barrier back of at least 0.15 eV. Its barrier is r²SCAN's highest saddle over the start, with no zero-point energy or correction for images. Where it has several, those within 0.1 eV of that one were tested too, and some lower ones, as where its prefactor is large. Its rate adds the waiting time over any of them that lengthens the wait by a quarter or more in some method. An untested one may still be the slowest. A rate is along that one way, and counts no time in any minimum but the start. A hop's end may fall further. A single hop may be undone, so these aren't the activation energies of diffusion. Climbing-image nudged elastic bands (NEBs) ran towards the likeliest neighbouring minima. A saddle was sought at each hump, and any that converged was relaxed down both sides, until saddles, or NEBs with no hump, joined the two ends, or a few rounds had run. The lowest hops found are given, with each sort of end in turn. Rates are from harmonic transition-state theory with quantum modes and no thermal expansion, times Skodje and Truhlar's tunnelling factor for a parabolic barrier. A prefactor is one saddle's rate divided by exp(−barrier/kT), so it includes the zero-point energy, which the barrier leaves out. Every method's rate has r²SCAN's prefactor, in which any other mode within 15 cm⁻¹ of zero counts as 15. The modes are the whole cell's, at the lower cutoff. Structures and charges are r²SCAN's. In, Ga and Zn count as bonded to O within 2.65, 2.35 and 2.5 Å, and to H within 2.45, 2.2 and 2.25. A bond to O is broken or made if it passes that by 0.15 Å on both sides. Coordinates are in Å from the O, the vacant site, the H or the middle of two H.", "film's_making": "The film is modelled by 8 cubic, periodic and stoichiometric cells of 180 atoms, with no surface and no hydrogen of their own. A learned potential cooled each from a melt, at 10 K/ps from 1,900 to 700 K, at no pressure. r²SCAN relaxed the cells to zero pressure, though a cube keeps a shear stress of about 1 GPa, and aged them: it put a vacancy (neutral, and +2) or a proton at each O, or a hydride beside each metal atom, relaxed, undid that and relaxed again, and kept any form that was over 0.04 eV lower with no O–O or metal–metal bond. A wider search can still find lower ones. A sputtered or ALD film isn't made so, and its structure may differ.", "known_errors": "At 34 sites r²SCAN's search was repeated with twice the effort and another seed. Of their 50 lowest barriers, 37 stayed within 0.05 eV. The rest moved by a median of 24%, and three several-fold, mostly as the defect began in another form. At the full cutoff and with opposite finite differences, 12 hops' r²SCAN prefactors moved by 0.08 of a decade (root mean square; 20%), but the harmonic approximation itself wasn't tested. Converged again in cells eight times as large, in r²SCAN at the lower cutoff, 61 barriers moved by 0.10 eV (root mean square; 12% of their mean), and most where the defect rearranges the film widely. Nine more had saddles whose filled level lay over r²SCAN's conduction edge or within 0.3 eV of it, and at least four of those ionised. Even with their electrons kept at the defect, the nine fell by 25% on average (17% in HSE06 at those structures), and two by over 75%. At the same structures, 31 r²SCAN barriers differed in VASP by 0.05 eV (root mean square; 6%). Against the RPA at the same structures, 36 barriers of defects with H were on average 12% lower in r²SCAN, and 7 to 8% in HSE06 and DD-PBE0, while HISS's scattered by 12%. For 24 of bare vacancies, the root mean square difference was 5% in HSE06 and DD-PBE0, 10% in r²SCAN and 14% in HISS. ", "lab_check": "We found no measured barrier or rate that is known to be this defect's, so these values are unchecked. Models of films' anneals and transistors' drift that were built on like calculations have missed their tests against measurements.", "cell": {"atoms": "Ga72 O108", "side_Å": 12.88, "film's_density_g/cm³": 5.26}, "site": "cell 2, site 114 (Ga4), an O that was chosen at random, apart from its cell's others", "charges": [{"charge": "+2", "start": {"vacant_O_site_in_the_perfect_film": {"its_metals_(and_how_many_O_each_has)": "Ga at 1.83 Å (4 O), Ga at 2.00 Å (6 O), Ga at 2.06 Å (5 O), Ga at 2.13 Å (5 O)", "Bader_charge_e": -1.34, "electron's_potential_energy_over_the_mean_at_O_eV": -0.11}}, "search": "13 relaxations at neighbouring places, 16 NEBs and 19 saddles", "hops": [{"hop": "the vacancy moves", "saddles_on_the_way": 1, "film's_change": {"furthest_move": "O by 1.67 Å", "move_over_0.5_Å": "1 O", "bonds_broken": "2 Ga–O", "bonds_made": "1 Ga–O"}, "saddle": {"its_unstable_mode_moves_most": "O", "moving_O's_metals": "Ga at 1.78 Å (4 O), Ga at 1.80 Å (5 O)", "atoms_within_3.5_Å_of_the_moving_O_xyz": "O 0.00 0.00 0.00; Ga -1.76 0.30 -0.07; Ga 1.58 -0.65 -0.59; Ga -0.42 -2.27 0.97; O -2.06 -1.30 0.85; O 1.32 0.71 -2.15; O 1.44 -2.07 0.78; O 2.73 0.43 0.36; Ga 1.85 1.72 1.42; Ga 0.88 2.41 -1.42; O 1.07 0.68 2.72; O -2.39 1.53 1.16; O -2.65 0.87 -1.56; O 1.09 3.01 0.37; O -0.56 -1.82 2.90; Ga 0.32 -0.14 -3.47", "imaginary_wavenumber_cm⁻¹": 155}, "end": {"metals_about_the_emptied_site": "Ga3"}, "end_over_the_start_eV": {"r²SCAN": 0.12, "HSE06": 0.13, "DD-PBE0": 0.12, "HISS": 0.09, "HSE06, relaxed": 0.13}, "barrier_eV": {"r²SCAN": 0.48, "HSE06": 0.48, "DD-PBE0": 0.45, "HISS": 0.4, "HSE06, relaxed": 0.48}, "barrier's_range_across_methods": {"eV": 0.08, "percent_of_their_mean": 18}, "zero-point_change_eV": 0.01, "rates": {"100 °C": {"prefactor_THz": 2.8, "log10_of_the_rate_per_second": {"r²SCAN": 6.0, "HSE06": 6.0, "DD-PBE0": 6.4, "HISS": 7.1, "HSE06, relaxed": 6.0}, "range_in_decades": 1.1}, "250 °C": {"prefactor_THz": 3.3, "log10_of_the_rate_per_second": {"r²SCAN": 7.9, "HSE06": 7.9, "DD-PBE0": 8.2, "HISS": 8.7, "HSE06, relaxed": 7.9}, "range_in_decades": 0.8}, "400 °C": {"prefactor_THz": 3.5, "log10_of_the_rate_per_second": {"r²SCAN": 9.0, "HSE06": 9.0, "DD-PBE0": 9.2, "HISS": 9.6, "HSE06, relaxed": 9.0}, "range_in_decades": 0.6}}}, {"hop": "the vacancy moves", "saddles_on_the_way": 4, "at_the_highest": "a rearrangement on the way", "film's_change": {"furthest_move": "O by 1.66 Å", "move_over_0.5_Å": "9 O and 3 Ga", "bonds_broken": "5 Ga–O", "bonds_made": "8 Ga–O"}, "saddle": {"its_unstable_mode_moves_most": "O", "moving_O's_metals": "Ga at 1.75 Å (4 O), Ga at 1.81 Å (5 O)", "atoms_within_3.5_Å_of_the_moving_O_xyz": "O 0.00 0.00 0.00; Ga 1.75 -0.06 0.04; Ga -1.44 -0.22 -1.07; O -1.79 -1.98 -0.11; O 1.99 0.54 1.82; O -2.67 0.76 0.07; Ga -0.80 -2.33 1.33; O 2.10 -1.86 -0.51; O -1.29 -0.99 2.54; O -1.29 0.69 -2.66; O -0.06 -1.51 -2.66; O 2.92 1.04 -0.92; Ga -2.78 -0.07 1.76; O -0.47 1.45 3.05; Ga 1.00 2.33 2.35", "imaginary_wavenumber_cm⁻¹": 99}, "end": {"metals_about_the_emptied_site": "Ga3"}, "end_over_the_start_eV": {"r²SCAN": 0.0, "HSE06": 0.04, "DD-PBE0": 0.04, "HISS": 0.07, "HSE06, relaxed": 0.05}, "barrier_eV": {"r²SCAN": 0.56, "HSE06": 0.58, "DD-PBE0": 0.57, "HISS": 0.55, "HSE06, relaxed": 0.59}, "barrier's_range_across_methods": {"eV": 0.05, "percent_of_their_mean": 8}, "zero-point_change_eV": 0.01, "other_saddles_that_slow_it": [{"over_r²SCAN's_highest_eV": {"r²SCAN": -0.11, "HSE06": -0.11, "DD-PBE0": -0.11, "HISS": -0.05}, "imaginary_wavenumber_cm⁻¹": 124, "zero-point_change_eV": 0.01, "prefactor_THz": {"100 °C": 0.28, "250 °C": 0.28, "400 °C": 0.29}}], "rates": {"100 °C": {"prefactor_THz": 2.2, "log10_of_the_rate_per_second": {"r²SCAN": 4.7, "HSE06": 4.3, "DD-PBE0": 4.6, "HISS": 4.5, "HSE06, relaxed": 4.2}, "range_in_decades": 0.4}, "250 °C": {"prefactor_THz": 2.4, "log10_of_the_rate_per_second": {"r²SCAN": 6.7, "HSE06": 6.5, "DD-PBE0": 6.7, "HISS": 6.5, "HSE06, relaxed": 6.4}, "range_in_decades": 0.3}, "400 °C": {"prefactor_THz": 2.5, "log10_of_the_rate_per_second": {"r²SCAN": 7.8, "HSE06": 7.6, "DD-PBE0": 7.8, "HISS": 7.6, "HSE06, relaxed": 7.6}, "range_in_decades": 0.2}}, "notes": ["Its rates count the other saddle given too, while the barrier and the prefactor beside them are those of r²SCAN's highest alone. A height over it is from single points at both saddles, as the search left them, with spin tested only at a narrow gap. Relaxed HSE06 takes HSE06's."]}, {"hop": "the vacancy moves", "saddles_on_the_way": 3, "film's_change": {"furthest_move": "O by 3.02 Å", "move_over_0.5_Å": "5 O and 3 Ga", "bonds_broken": "3 Ga–O", "bonds_made": "5 Ga–O"}, "saddle": {"its_unstable_mode_moves_most": "O", "moving_O's_metals": "Ga at 1.77 Å (4 O), Ga at 1.78 Å (4 O)", "atoms_within_3.5_Å_of_the_moving_O_xyz": "O 0.00 0.00 0.00; Ga -1.33 -0.84 0.80; Ga 1.52 0.79 -0.46; O 1.83 -0.89 -1.49; O -2.51 -0.61 -0.57; O 1.54 1.82 1.18; Ga 1.79 -2.17 0.09; O 0.15 -2.99 -0.18; O -2.18 0.22 2.06; Ga -2.35 0.83 -1.80; O 2.80 -0.86 1.05; Ga 2.10 0.46 2.29; O -1.37 -2.36 1.80; Ga 0.66 -1.54 -2.81; O -0.67 -0.40 -3.29; O 2.30 2.06 -1.59", "imaginary_wavenumber_cm⁻¹": 155}, "end": {"metals_about_the_emptied_site": "Ga2"}, "end_over_the_start_eV": {"r²SCAN": 0.34, "HSE06": 0.39, "DD-PBE0": 0.38, "HISS": 0.46, "HSE06, relaxed": 0.4}, "barrier_eV": {"r²SCAN": 0.87, "HSE06": 0.91, "DD-PBE0": 0.9, "HISS": 0.95, "HSE06, relaxed": 0.92}, "barrier's_range_across_methods": {"eV": 0.09, "percent_of_their_mean": 10}, "zero-point_change_eV": 0.0, "rates": {"100 °C": {"prefactor_THz": 0.85, "log10_of_the_rate_per_second": {"r²SCAN": 0.2, "HSE06": -0.4, "DD-PBE0": -0.2, "HISS": -1.0, "HSE06, relaxed": -0.5}, "range_in_decades": 1.2}, "250 °C": {"prefactor_THz": 0.82, "log10_of_the_rate_per_second": {"r²SCAN": 3.6, "HSE06": 3.1, "DD-PBE0": 3.3, "HISS": 2.7, "HSE06, relaxed": 3.1}, "range_in_decades": 0.8}, "400 °C": {"prefactor_THz": 0.8, "log10_of_the_rate_per_second": {"r²SCAN": 5.4, "HSE06": 5.1, "DD-PBE0": 5.2, "HISS": 4.8, "HSE06, relaxed": 5.0}, "range_in_decades": 0.7}}}]}, {"charge": "0", "start": {"vacant_O_site_in_the_perfect_film": {"its_metals_(and_how_many_O_each_has)": "Ga at 1.83 Å (4 O), Ga at 2.00 Å (6 O), Ga at 2.06 Å (5 O), Ga at 2.13 Å (5 O)", "Bader_charge_e": -1.34, "electron's_potential_energy_over_the_mean_at_O_eV": -0.11}, "trapped_electrons": {"of_the_highest_filled_level": "Ga with 3 O has 32% (and gains 0.97 e), Ga with 5 O has 7% (and gains 0.17 e)", "closest_of_those_metals": "Ga–Ga at 2.87 Å, against 3.22 in the perfect film"}}, "search": "14 relaxations at neighbouring places, 19 NEBs and 19 saddles", "ionising": "It can give electrons to the conduction band. In r²SCAN the lowest such way found has its top 1.09 eV over the start. That is only an upper bound, and has no rate, since the band lies well over its true edge at this k-point. That way is lower than any hop that was found at this charge, so in r²SCAN it would probably ionise first.", "hops": [{"hop": "the vacancy moves", "saddles_on_the_way": 1, "film's_change": {"furthest_move": "O by 2.12 Å", "move_over_0.5_Å": "2 O and 1 Ga", "bonds_broken": "1 Ga–O", "bonds_made": "1 Ga–O"}, "saddle": {"its_unstable_mode_moves_most": "O", "moving_O's_metals": "Ga at 1.93 Å (4 O), Ga at 2.03 Å (5 O), Ga at 2.08 Å (4 O), Ga at 2.19 Å (4 O)", "atoms_within_3.5_Å_of_the_moving_O_xyz": "O 0.00 0.00 0.00; Ga 0.36 1.89 0.07; Ga 1.07 -1.51 0.84; Ga -0.09 -0.79 -1.92; Ga -1.81 -0.22 1.21; O -0.52 -2.49 0.49; O 2.23 -0.28 1.70; O -2.97 0.30 -0.15; O -1.11 2.81 -0.33; O -1.34 0.24 -2.74; O 0.64 2.41 1.86; O 2.42 -2.19 -0.26; O -1.35 -2.16 -2.08; Ga 1.46 1.06 2.80; O 1.70 2.82 -0.89; Ga -2.59 2.03 -0.95", "imaginary_wavenumber_cm⁻¹": 280}, "end": {"trapped_electrons": {"of_the_highest_filled_level": "Ga with 3 O has 25% (and gains 0.74 e), Ga with 4 O has 17% (and gains 0.48 e)", "closest_of_those_metals": "Ga–Ga at 2.47 Å, against 3.14 in the perfect film"}, "metals_about_the_emptied_site": "Ga3"}, "end_over_the_start_eV": {"r²SCAN": -0.08, "HSE06": -0.13, "DD-PBE0": -0.18, "HISS": -0.32, "HSE06, relaxed": -0.12}, "barrier_eV": {"r²SCAN": 1.23, "HSE06": 1.51, "DD-PBE0": 1.76, "HISS": 2.03, "HSE06, relaxed": 1.49}, "barrier's_range_across_methods": {"eV": 0.79, "percent_of_their_mean": 49}, "zero-point_change_eV": -0.08, "rates": {"100 °C": {"prefactor_THz": 180.0, "log10_of_the_rate_per_second": {"DD-PBE0": -9.5, "HISS": -13.1, "HSE06, relaxed": -5.9}, "range_in_decades": 7.2}, "250 °C": {"prefactor_THz": 130.0, "log10_of_the_rate_per_second": {"DD-PBE0": -2.9, "HISS": -5.4, "HSE06, relaxed": -0.3}, "range_in_decades": 5.1}, "400 °C": {"prefactor_THz": 110.0, "log10_of_the_rate_per_second": {"DD-PBE0": 0.9, "HISS": -1.1, "HSE06, relaxed": 2.9}, "range_in_decades": 4.0}}, "notes": ["At the saddle, in r²SCAN and HSE06, the highest filled level lies over the conduction edge or within 0.3 eV of it, so in a larger cell the band may take its electrons."]}]}], "note_on_the_runs": "A run of rough relaxations has up to four, with the time of all and the steps of the longest.", "run_times": ["rough r²SCAN relaxations of a search, in our DFT code, 8 runs (179 atoms): 93 to 481 s each on 8 vCPUs (AMD EPYC).", "rough r²SCAN bands, with their saddles and descents, in our DFT code, 35 runs (179 atoms): 123 to 1,281 s each on 8 vCPUs (AMD EPYC, Intel Xeon).", "r²SCAN saddle search and single point, in our DFT code, 5 runs (179 atoms): 295 to 674 s each on 8 vCPUs (AMD EPYC).", "single points in HSE06, DD-PBE0, HISS, with the search for lower states, in our DFT code, 8 runs (179 atoms): 36 to 106 s each on one H200.", "HSE06 saddle search and single point, in our DFT code, 4 runs (179 atoms): 22 to 34 s each on one H200.", "r²SCAN relaxation and single point, in our DFT code, 4 runs (179 atoms): 232 to 282 s each on 8 vCPUs (AMD EPYC).", "HSE06 relaxation and single point, in our DFT code, 4 runs (179 atoms): 24 to 29 s each on one H200.", "the whole cell's rough r²SCAN force constants, by finite differences, in our DFT code, 6 runs (179 atoms): 158 to 227 s each on one H200.", "the whole cell's rough r²SCAN force constants, by finite differences, in our DFT code (179 atoms): 169 s on one H100.", "single points in r²SCAN, HSE06, DD-PBE0, HISS, with the search for lower states, in our DFT code, 2 runs (179 atoms): 45 to 51 s each on one H100."]}